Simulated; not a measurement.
{"film": "amorphous In–Ga oxide (In:Ga = 2:1)", "defect": "one added O", "series": "Added O atoms in amorphous In–Ga oxide (In:Ga = 2:1), from site to site", "method": "Plane-wave PAW DFT in our DFT code, at the one k-point (¼, ¼, ¼) and at the film's own fixed lattice. r²SCAN found the structures, with the middle of a smooth cutoff at 330 eV in the searches and then at 540 eV. HSE06, DD-PBE0 and HISS are single points at those structures, at 510 eV. DD-PBE0 has 1/ε∞ = 0.259 of exact exchange, by the film's calculated ε∞, and HISS is a double range-separated hybrid. An even number of electrons was relaxed without spin, and then tested for a lower magnetic state in r²SCAN, but in the hybrids only at a peroxide's saddles with a narrow gap. \"HSE06, relaxed\" is no single point, but has each structure converged again in HSE06. At each charge DFT relaxed starting structures about the site. Where a first round of those gave a form of the wanted sort, with an even number of electrons, a learned potential proposed more. The lowest form of that sort was taken, which needn't be the lowest in the cell. Where hops were searched, it then settled, step by step, into any lower minimum that it reaches with its charge kept, either over less than 0.2 eV or, if that minimum is no hop away, by a way no higher than its lowest hop. The film wasn't annealed about it. At −2 the added O is an oxide ion like the rest, and is taken to be the one that is left over when all O are matched to the perfect film's sites by the least movement. At 0 two O are bonded, as a peroxide. The first starts lay within about 3.5 Å of the chosen O, and were followed wherever they relaxed to. The charge −1, which has one hole within 4.2 Å of the added O, was searched from their forms. A single hole counts as trapped if two atoms have at least 0.45 of its spin in r²SCAN, by Hirshfeld's moments. r²SCAN tends to spread a hole, and to distort the film too little about it. It may find none where a hybrid would, and the hybrids' single points may bind one too weakly. That, or a missed form, would make the correlation energy U too low. So a hole was also relaxed in HSE06 directly, with the metals pushed back from one O near the defect, and the spin set there. It began from r²SCAN's lowest minimum, or from the form with no hole, and r²SCAN's starts may include its result. In \"HSE06, relaxed\", levels and comparisons between sites take the lower of the two forms, unless that hole went over 4.2 Å away. Where it's over 0.1 eV the lower, those comparisons leave out the other methods' values that involve this charge, as a film's means always do. They leave out those values in every method where HSE06's hole didn't stay at the defect, and r²SCAN's lies over 0.2 eV above one that spread or went elsewhere. A hop moves the defect by over 1.5 Å, or changes which anions are bonded to each other. It keeps its charge all the way, and in r²SCAN has a barrier back of at least 0.15 eV. Ways on which the charge leaves for a band weren't aimed at, and don't count. An oxide ion often moves by pushing on the next, so any O within 3 Å of it may make that move. But where the spare's own place moves no more than 1.5 Å, it's called a rearrangement, and isn't ranked among the ion's hops. A peroxide's paths were searched without spin, so a lower one on which its two holes part would be missed. A hop's barrier is r²SCAN's highest saddle over the start, with no zero-point energy or correction for images. Where it has several, those within 0.1 eV of that one were tested too, and some lower ones, as where its prefactor is large. So was every saddle at which a peroxide's bond is over 1.6 Å long, or shared with a third O, as the hybrids raise those. Its rate adds the waiting time over any of them that lengthens the wait by a quarter or more in some method. An untested one may still be the slowest. A rate is along that one way, and counts no time in any minimum but the start. A hop's end may fall further. A single hop may be undone, so these aren't the activation energies of diffusion. Climbing-image nudged elastic bands (NEBs) ran towards the likeliest neighbouring minima. A saddle was sought at each hump, and any that converged was relaxed down both sides, until saddles, or NEBs with no hump, joined the two ends, or a few rounds had run. The lowest hops found are given, with each sort of end in turn. Rates are from harmonic transition-state theory with quantum modes and no thermal expansion, times Skodje and Truhlar's tunnelling factor for a parabolic barrier. A prefactor is one saddle's rate divided by exp(−barrier/kT), so it includes the zero-point energy, which the barrier leaves out. Every method's rate has r²SCAN's prefactor, in which any other mode within 15 cm⁻¹ of zero counts as 15. The modes are the whole cell's, at the lower cutoff. Structures and charges are r²SCAN's. A way that was still unjoined after a few rounds of NEBs was dropped, unless those put it under every joined hop, in which case more were run. In, Ga and Zn count as bonded to O, F or N within 2.65, 2.35 and 2.5 Å, and to Cl within 0.35 more. Two anions are bonded within 2.1 Å, or 2.3 with Cl. A metal's count of O leaves out an added O₂. Its bond to O is broken or made if it passes that length by 0.15 Å on both sides.", "film's_making": "The film is modelled by 8 cubic, periodic and stoichiometric cells of 180 atoms, with no surface and no hydrogen of their own. A learned potential cooled each from a melt, at 10 K/ps from 1,900 to 700 K, at no pressure. r²SCAN relaxed the cells to zero pressure, though a cube keeps a shear stress of about 1 GPa, and aged them: it put a vacancy (neutral, and +2) or a proton at each O, or a hydride beside each metal atom, relaxed, undid that and relaxed again, and kept any form that was over 0.04 eV lower with no O–O or metal–metal bond. A wider search can still find lower ones. A sputtered or ALD film isn't made so, and its structure may differ.", "known_errors": "At 14 sites of seven such defects in two compositions, r²SCAN's search was repeated with about twice the starts and paths. Two, of F and Cl in an O's place, found lower starts and hadn't ended. Of the others' 14 lowest barriers, eight stayed within 0.05 eV, and six fell, by 3 to 23%, so a lower hop is often missed. Converged again in cells four times as large, in r²SCAN at the lower cutoff, 13 barriers moved by 0.06 eV (root mean square; 4% of their mean), and one of them by about 20%. Another, which moves 26 atoms, didn't converge there. At the same structures, 94 r²SCAN barriers, none of them O₂'s, differed in VASP by 0.05 eV (root mean square; 4% of their mean), and the oxide ion's by 9%. Against the RPA at the same structures, 131 barriers of F, Cl, N₂ and the oxide ion differed by 8% in r²SCAN, 4% in HSE06, 5% in DD-PBE0 and 14% in HISS (root mean squares, over their mean of 1.3 eV). But 31 of a peroxide were on average 5% under the RPA's in r²SCAN, and 28% over it in HSE06, 33% in DD-PBE0 and 55% in HISS. These defects' prefactors weren't tested, and nor was the harmonic approximation.", "lab_check": "We know of no measured barrier or rate that is surely this defect's, so these values are unchecked.", "cell": {"atoms": "In48 Ga24 O108", "side_Å": 13.15, "film's_density_g/cm³": 6.44}, "site": "cell 2, site 149, an O that was chosen at random, apart from its cell's others", "charges": [{"charge": "−2", "start": {"it_is": "an oxide ion", "its_anions": [{"atom": "O", "its_metals_(and_how_many_O_each_has)": "Ga at 1.96 Å (5 O), In at 2.05 Å (6 O), In at 2.16 Å (6 O), In at 2.26 Å (7 O)", "Bader_charge_e": -1.28}]}, "other_charges'_lowest_forms,_with_electrons_at_the_conduction_edge": {"0": {"away_Å": 8.2, "over_this_start,_with_that_move_but_no_barrier_eV": {"r²SCAN": 1.28, "HSE06": 1.49, "DD-PBE0": 2.17, "HISS": 2.35, "HSE06, relaxed": 1.57}}, "−1": {"away_Å": 0.1, "over_this_start,_with_that_move_but_no_barrier_eV": {"r²SCAN": 1.06, "HSE06": 1.44, "DD-PBE0": 1.8, "HISS": 2.05, "HSE06, relaxed": 1.48}}}, "search": "22 relaxations at neighbouring places, 13 NEBs and 13 saddles, some of which may be the same", "hops": [{"hop": "the spare oxide ion moves on", "the_spare's_place_moves,_whichever_O_takes_it,_by_Å": 4.43, "saddles_on_the_way": 2, "film's_change": {"furthest_move": "O by 2.24 Å", "move_over_0.5_Å": "8 O, 5 In and 1 Ga", "bonds_broken": "9 In–O and 2 Ga–O", "bonds_made": "8 In–O and 1 Ga–O"}, "saddle": {"its_unstable_mode_moves_most": "O", "moving_O's_metals": "In at 2.06 Å (6 O), In at 2.11 Å (6 O)", "atoms_within_3.5_Å_of_the_moving_O_xyz": "O 0.00 0.00 0.00; In -0.28 0.01 -2.04; In 2.02 0.44 0.39; Ga -0.86 -2.31 0.13; O -1.50 -1.39 1.59; O 1.89 -0.29 -1.83; O -1.98 1.61 -0.69; In -0.47 2.62 0.48; In -2.55 0.34 0.86; O -1.21 1.42 2.18; O -1.69 -1.85 -1.49; O 1.26 2.11 1.58; O 1.77 -0.30 2.48; O 0.66 -2.97 -0.83; Ga 0.40 1.18 3.22", "imaginary_wavenumber_cm⁻¹": 120}, "end": {"it_is": "an oxide ion", "its_anions": [{"atom": "O", "its_metals_(and_how_many_O_each_has)": "In at 2.01 Å (6 O), In at 2.05 Å (6 O), In at 2.21 Å (6 O)", "Bader_charge_e": -1.28}]}, "end_over_the_start_eV": {"r²SCAN": 0.25, "HSE06": 0.36, "DD-PBE0": 0.37, "HISS": 0.46, "HSE06, relaxed": 0.35}, "barrier_eV": {"r²SCAN": 0.61, "HSE06": 0.65, "DD-PBE0": 0.65, "HISS": 0.67, "HSE06, relaxed": 0.65}, "barrier's_range_across_methods": {"eV": 0.06, "percent_of_their_mean": 9}, "zero-point_change_eV": -0.03, "other_saddles_that_slow_it": [{"over_r²SCAN's_highest_eV": {"r²SCAN": -0.15, "HSE06": -0.1, "DD-PBE0": -0.1, "HISS": -0.03}, "imaginary_wavenumber_cm⁻¹": 63, "zero-point_change_eV": -0.04, "prefactor_THz": {"100 °C": 260.0, "250 °C": 240.0, "400 °C": 240.0}}], "rates": {"100 °C": {"prefactor_THz": 190.0, "log10_of_the_rate_per_second": {"r²SCAN": 6.0, "HSE06": 5.5, "DD-PBE0": 5.4, "HISS": 5.1, "HSE06, relaxed": 5.5}, "range_in_decades": 0.9}, "250 °C": {"prefactor_THz": 190.0, "log10_of_the_rate_per_second": {"r²SCAN": 8.4, "HSE06": 8.0, "DD-PBE0": 7.9, "HISS": 7.7, "HSE06, relaxed": 8.0}, "range_in_decades": 0.7}, "400 °C": {"prefactor_THz": 190.0, "log10_of_the_rate_per_second": {"r²SCAN": 9.7, "HSE06": 9.3, "DD-PBE0": 9.3, "HISS": 9.1, "HSE06, relaxed": 9.4}, "range_in_decades": 0.6}}, "notes": ["Its rates count the other saddle given too, while the barrier and the prefactor beside them are those of r²SCAN's highest alone. A height over it is from single points at both saddles, as the search left them, with spin tested only at a narrow gap. Relaxed HSE06 takes HSE06's.", "Much of the cell rearranges on the way, so its barrier and prefactor may depend strongly on the cell's size."]}, {"hop": "the spare oxide ion moves on", "the_spare's_place_moves,_whichever_O_takes_it,_by_Å": 4.02, "saddles_on_the_way": 2, "film's_change": {"furthest_move": "O by 2.84 Å", "move_over_0.5_Å": "6 O and 3 In", "bonds_broken": "11 In–O and 1 Ga–O", "bonds_made": "9 In–O"}, "saddle": {"its_unstable_mode_moves_most": "O", "moving_O's_metals": "Ga at 1.89 Å (5 O), In at 2.13 Å (6 O), In at 2.46 Å (7 O), In at 2.61 Å (6 O)", "atoms_within_3.5_Å_of_the_moving_O_xyz": "O 0.00 0.00 0.00; Ga -1.35 -1.32 -0.02; In 1.49 1.49 0.34; In -0.88 0.90 -2.12; O 1.20 1.21 -1.88; O 0.00 -2.26 -1.26; In 1.69 -1.98 -0.04; O -2.24 -0.37 1.37; O 1.25 0.79 2.43; O -2.27 -0.78 -1.61; O 1.06 -2.19 1.94; In 0.20 -0.89 3.21; O -2.29 2.31 -0.89; O 3.40 0.44 0.09; O 0.63 3.14 1.40", "imaginary_wavenumber_cm⁻¹": 140}, "end": {"it_is": "an oxide ion", "its_anions": [{"atom": "O", "its_metals_(and_how_many_O_each_has)": "Ga at 1.89 Å (5 O), In at 2.22 Å (6 O), In at 2.25 Å (6 O), In at 2.33 Å (6 O)", "Bader_charge_e": -1.3}]}, "end_over_the_start_eV": {"r²SCAN": 0.4, "HSE06": 0.38, "DD-PBE0": 0.38, "HISS": 0.35, "HSE06, relaxed": 0.32}, "barrier_eV": {"r²SCAN": 0.81, "HSE06": 0.87, "DD-PBE0": 0.88, "HISS": 0.92, "HSE06, relaxed": 0.86}, "barrier's_range_across_methods": {"eV": 0.11, "percent_of_their_mean": 13}, "zero-point_change_eV": -0.04, "rates": {"100 °C": {"prefactor_THz": 240.0, "log10_of_the_rate_per_second": {"r²SCAN": 3.5, "HSE06": 2.6, "DD-PBE0": 2.5, "HISS": 2.0, "HSE06, relaxed": 2.7}, "range_in_decades": 1.5}, "250 °C": {"prefactor_THz": 230.0, "log10_of_the_rate_per_second": {"r²SCAN": 6.6, "HSE06": 5.9, "DD-PBE0": 5.9, "HISS": 5.5, "HSE06, relaxed": 6.1}, "range_in_decades": 1.1}, "400 °C": {"prefactor_THz": 220.0, "log10_of_the_rate_per_second": {"r²SCAN": 8.3, "HSE06": 7.8, "DD-PBE0": 7.8, "HISS": 7.5, "HSE06, relaxed": 7.9}, "range_in_decades": 0.8}}}], "barriers_of_the_other_hops_that_were_found,_in_r²SCAN_at_the_lower_cutoff_eV": [1.71, 1.73, 2.49]}, {"charge": "0", "start": {"it_is": "a peroxide ion", "bonds": ["O–O at 1.466 Å"], "its_anions": [{"atom": "O", "its_metals_(and_how_many_O_each_has)": "In at 2.12 Å (6 O), In at 2.19 Å (6 O)", "Bader_charge_e": -0.68}, {"atom": "O", "its_metals_(and_how_many_O_each_has)": "In at 2.22 Å (6 O), In at 2.25 Å (6 O), In at 2.35 Å (7 O)", "Bader_charge_e": -0.72}]}, "other_charges'_lowest_forms,_with_electrons_at_the_conduction_edge": {"−1": {"away_Å": 8.2, "over_this_start,_with_that_move_but_no_barrier_eV": {"r²SCAN": -0.21, "HSE06": -0.04, "DD-PBE0": -0.37, "HISS": -0.3, "HSE06, relaxed": -0.09}}, "−2": {"away_Å": 8.2, "over_this_start,_with_that_move_but_no_barrier_eV": {"r²SCAN": -1.28, "HSE06": -1.49, "DD-PBE0": -2.17, "HISS": -2.35, "HSE06, relaxed": -1.57}}}, "search": "36 relaxations at neighbouring places, 16 NEBs and 18 saddles, some of which may be the same", "hops": [{"hop": "the O–O bond passes to another pair of O", "saddles_on_the_way": 2, "film's_change": {"furthest_move": "O by 2.65 Å", "move_over_0.5_Å": "3 O and 1 In", "bonds_broken": "4 In–O", "bonds_made": "4 In–O and 1 Ga–O"}, "saddle": {"its_unstable_mode_moves_most": "O", "bonds": ["O–O at 1.825 Å", "O–O at 2.037 Å"], "its_anions": [{"atom": "O", "its_metals_(and_how_many_O_each_has)": "In at 2.12 Å (6 O), In at 2.16 Å (6 O), In at 2.18 Å (6 O)", "Bader_charge_e": -0.94}, {"atom": "O", "its_metals_(and_how_many_O_each_has)": "In at 2.10 Å (6 O), In at 2.10 Å (6 O)", "Bader_charge_e": -0.66}, {"atom": "O", "its_metals_(and_how_many_O_each_has)": "In at 2.16 Å (6 O), In at 2.17 Å (6 O), In at 2.21 Å (6 O)", "Bader_charge_e": -1.11}], "moving_O's_metals": "In at 2.10 Å (6 O), In at 2.10 Å (6 O)", "atoms_within_3.5_Å_of_the_moving_O_xyz": "O 0.00 0.00 0.00; O -1.56 0.93 -0.13; O 1.62 -1.14 -0.45; In 0.81 0.56 1.85; In -0.24 1.09 -1.79; O -0.88 -1.09 -2.03; In 0.03 -2.62 -0.82; O 2.19 1.64 0.63; In -2.65 -0.87 -0.62; O -0.69 -0.58 2.75; O -1.67 -2.41 0.41; In 2.95 0.51 -0.92; O -0.27 2.39 2.13; O 1.72 1.83 -2.26", "imaginary_wavenumber_cm⁻¹": 314}, "end": {"it_is": "a peroxide ion", "bonds": ["O–O at 1.455 Å"], "its_anions": [{"atom": "O", "its_metals_(and_how_many_O_each_has)": "In at 2.16 Å (6 O), In at 2.17 Å (6 O)", "Bader_charge_e": -0.67}, {"atom": "O", "its_metals_(and_how_many_O_each_has)": "In at 2.07 Å (5 O), In at 2.18 Å (6 O)", "Bader_charge_e": -0.7}]}, "end_over_the_start_eV": {"r²SCAN": 0.62, "HSE06": 0.45, "DD-PBE0": 0.45, "HISS": 0.3, "HSE06, relaxed": 0.44}, "barrier_eV": {"r²SCAN": 1.35, "HSE06": 1.72, "DD-PBE0": 1.75, "HISS": 2.06, "HSE06, relaxed": 1.74}, "barrier's_range_across_methods": {"eV": 0.71, "percent_of_their_mean": 41}, "zero-point_change_eV": -0.03, "rates": {"100 °C": {"prefactor_THz": 2.3, "log10_of_the_rate_per_second": {"r²SCAN": -5.8, "HSE06": -10.8, "DD-PBE0": -11.3, "HISS": -15.4, "HSE06, relaxed": -11.1}, "range_in_decades": 9.6}, "250 °C": {"prefactor_THz": 1.9, "log10_of_the_rate_per_second": {"r²SCAN": -0.7, "HSE06": -4.3, "DD-PBE0": -4.6, "HISS": -7.5, "HSE06, relaxed": -4.5}, "range_in_decades": 6.8}, "400 °C": {"prefactor_THz": 1.7, "log10_of_the_rate_per_second": {"r²SCAN": 2.2, "HSE06": -0.6, "DD-PBE0": -0.9, "HISS": -3.2, "HSE06, relaxed": -0.8}, "range_in_decades": 5.3}}}], "barriers_of_the_other_hops_that_were_found,_in_r²SCAN_at_the_lower_cutoff_eV": [1.51, 1.54, 1.75, 1.77, 1.83, 1.91, 1.92, 1.93], "notes": ["In r²SCAN, HSE06, DD-PBE0, HISS and relaxed HSE06, another charge's lowest form lies under the top of every hop that was found, so it may sooner change its charge in a film that has free electrons. Doing so in place may take more."]}], "note_on_the_runs": "A run of rough relaxations has up to four, with the time of all and the steps of the longest.", "run_times": ["rough r²SCAN relaxations of a search, in our DFT code, 15 runs (181 atoms): 251 to 1,971 s each on 4 vCPUs (AMD EPYC, Intel Xeon).", "rough r²SCAN bands, with their saddles and descents, in our DFT code, 29 runs (181 atoms): 212 to 5,128 s each on 4 vCPUs (AMD EPYC, Intel Xeon).", "r²SCAN saddle search and single point, in our DFT code, 3 runs (181 atoms): 734 to 1,138 s each on 8 vCPUs (Intel Xeon).", "single points in HSE06, DD-PBE0, HISS, with the search for lower states, in our DFT code, 6 runs (181 atoms): 39 to 60 s each on one H100.", "HSE06 saddle search and single point, in our DFT code, 3 runs (181 atoms): 30 to 33 s each on one H100.", "r²SCAN relaxation and single point, in our DFT code, 3 runs (181 atoms): 390 to 403 s each on 8 vCPUs (Intel Xeon).", "HSE06 relaxation and single point, in our DFT code, 3 runs (181 atoms): 22 to 26 s each on one H100.", "the whole cell's rough r²SCAN force constants, by finite differences, in our DFT code, 6 runs (181 atoms): 207 to 257 s each on one H100.", "single points in r²SCAN, HSE06, DD-PBE0, HISS, with the search for lower states, in our DFT code, 2 runs (181 atoms): 48 to 61 s each on one H100."]}